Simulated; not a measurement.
{"formula": "Y(HF)(BF4)2F", "space_group": "P2_1/m", "property": "lattice thermal conductivity", "of": {"temperature_K": 300}, "method": {"name": "harmonic phonons by finite displacements in r²SCAN", "program": "Our DFT code for the forces and phonopy 4.13 for the interpolation, with our own scripts for the force constants and sums", "known_error": "In our tests of r²SCAN, 11 of 136 crystals with a measured structure had an imaginary mode, and in 7 crystals whose lowest mode was at 20i to 73i cm⁻¹, VASP's lay within 9 cm⁻¹ of it."}, "notes": ["Wavevectors q are in the reciprocal axes of the conventional cell.", "The remaining notes are on the crystal's structure and ground state.", "The gap of a halide in r²SCAN is typically 25 to 35% too narrow, by our tests."], "caution": "Some of these results are doubtful; see the notes after them.", "structure": {"cell": {"a": 6.956, "b": 5.666, "c": 8.599, "beta": 113.27}, "sites": [["Y", "2e", 0.2281, 0.25, 0.154], ["B", "2e", 0.4226, 0.25, 0.8104], ["B", "2e", 0.7405, 0.25, 0.5506], ["H", "2e", 0.9393, 0.25, 0.3522], ["F", "2a", 0, 0, 0], ["F", "2e", 0.2743, 0.25, 0.8841], ["F", "2e", 0.3317, 0.25, 0.639], ["F", "2e", 0.5662, 0.25, 0.3974], ["F", "2e", 0.922, 0.25, 0.5197], ["F", "2e", 0.9398, 0.25, 0.2404], ["F", "4f", 0.2613, 0.5491, 0.3541], ["F", "4f", 0.4466, 0.5481, 0.13]], "relaxed_in": "r²SCAN", "starting_structure": "a guess, made by putting other elements into another crystal's structure, and relaxing or resizing it with learned potentials"}, "values": {"conductivity_W_per_m_K": null}, "ground_state": {"method": "r²SCAN", "program": "our DFT code", "energy_above_hull_meV_per_atom": 0, "magnetic_order": "none"}, "notes_on_the_results": {"notes": ["No conductivity was calculated, since the Boltzmann equation needs every phonon to be real.", "There are imaginary modes at 1 of the 8 wavevectors that were calculated. The lowest calculated mode is 24i cm⁻¹ at q = (1/2, 0, 0). It has 99% of its kinetic energy on F. F moves furthest. So the crystal would probably distort at 0 K, unless zero-point motion prevents it. Heat can make such a structure stable, which harmonic phonons can't show."]}, "run_times": {"this_property": ["Our DFT code, r²SCAN single point (28 atoms, 48 k-points): 27 s on 4 vCPUs (Intel Xeon).", "Our DFT code, r²SCAN single point, 219 runs: from 5 s (28 atoms, 48 k-points) to 79 s (56 atoms, 24 k-points) on 16 vCPUs, summing to 82 min.", "Our DFT code, r²SCAN DFPT permittivity and Born charges with their ground state (28 atoms, 36 k-points, further k-points of its own for the field's response): 14 s on 16 vCPUs (Intel Xeon).", "phonopy, phonon spectrum and thermal properties from given force constants (28 atoms): 9 s on 4 vCPUs (AMD EPYC).", "phonopy, phonon density of states from given force constants (28 atoms): 4 s on 4 vCPUs (AMD EPYC).", "Together these used 22 vCPU-hours."]}}